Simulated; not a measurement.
{"material": "P6₃/mmc CaIn₂P₂(0001) on Fm-3m Rb₂Te(111)", "family": "junctions of semiconductors and insulators", "design": {"substrate": "Rb2Te", "film": "CaIn2P2", "fit": 1}, "method": "One abrupt interface between two stoichiometric slabs in vacuum, at 0 K, with the film strained to the substrate. Indices are on the axes of each space group's standard setting. Each crystal was relaxed beforehand in r²SCAN+rVV10 in VASP. The learned potential PET-MAD ranked its faces and endings, and with D3 chose the arrangement, and but for magnetic metals and some other magnets set the film's thinning and inner displacements and each slab's far face, which DFT holds as they are. r²SCAN+rVV10 in our DFT code (PAW, 480 eV, dipole correction) relaxed up to 6 Å on each side of the interface, and the same atoms of each slab alone, for up to three pairs of endings. The values are those of the pair with the highest work of separation less the cost of its two cuts, which is the potential's less what the bare slabs gain in DFT. Band edges are those of the unstrained bulk crystals in HSE06, plus any spin–orbit shift from r²SCAN in VASP, lined up by the atoms' potentials in each slab's middle, and followed to the interface along any field there.", "check_against_measurements": {"summary": "The valence offsets were compared with published measurements on 103 pairs, whatever face was measured, and the conduction offsets on 40, many of them derived from measured gaps. They were 0.91 and 0.93 eV off (root mean square). Half of the valence offsets were within 0.38 eV, but 19 missed by over 1 eV, and the worst by 3.9 eV. Sorted afterwards, those with a face that is said to be made neutral by a partly filled plane, or with a warning of a field, did no better than predicting no change, and those with a gap of over 6 eV were about 1.2 eV off. The work and the dipole are unchecked. About a fifth of the library was added after this comparison: most of its magnets, ordered alloys and semimetals, every crystal of over 24 atoms, and those with Pr, Nd or a noble gas.", "properties": {"valence offset": {"bar": "missed, with a mean error in a change of 0.92 eV, against a bar of 0.35 and 1.76 for predicting no change", "least_change_taken_as_resolved": "0.95 eV"}, "conduction offset": {"bar": "missed, with a mean error in a change of 0.70 eV, against a bar of 0.35 and 1.42 for predicting no change", "least_change_taken_as_resolved": "0.95 eV"}}}, "known_limit": "Our DFT code often warns that a k-mesh, which is shifted off Γ, lacks the crystal's symmetry. For 107 bulk crystals with that warning, the HSE06 gaps were within 0.1 eV of VASP's. Its effect on the slabs is untested.", "warnings": ["Nothing tests how far the two crystals would react in time, or whether this interface could be grown. Other faces, endings or oxygen contents can give very different values."], "caution": "Some of these results are doubtful; see the notes after them.", "substrate": {"formula": "Rb2Te", "space_group": "Fm-3m", "lattice_lengths_A": [8.488, 8.488, 8.488], "face": "(111)", "cells_in_the_ending": 1, "outer_planes_before_relaxing": "Rb, Te at 1.2 Å, Rb at 2.5 Å", "on_the_relaxed_bare_face": "each element's outermost atom lies at a depth of 0.0 Å for Rb and 1.2 Å for Te", "hse06_gap_eV": 2.52, "r2scan_rvv10_gap_without_spin_orbit_coupling_eV": 2.21, "spin_orbit_coupling_included": true, "bare_ionisation_energy_eV": 3.54, "bare_electron_affinity_eV": 1.02}, "film": {"formula": "CaIn2P2", "space_group": "P6_3/mmc", "lattice_lengths_A": [4.036, 4.036, 17.422], "face": "(0001)", "cells_in_the_ending": 1, "outer_planes_before_relaxing": "In, P at 1.2 Å, Ca at 3.0 Å", "on_the_relaxed_bare_face": "each element's outermost atom lies at a depth of 0.0 Å for In, 1.7 Å for P and 3.6 Å for Ca", "note": "The lattice lengths are the unstrained crystal's, and the bare levels the strained film's.", "hse06_gap_eV": 1.14, "r2scan_rvv10_gap_without_spin_orbit_coupling_eV": 0.86, "spin_orbit_coupling_included": true, "bare_ionisation_energy_eV": 4.44, "bare_electron_affinity_eV": 3.3}, "fit": "9 cells of CaIn₂P₂(0001) on 4 of Rb₂Te(111), with [1-210] along [10-1], in 124.8 Å² and 183 atoms; the film is strained by −0.8% and −0.8% in the plane and +0.6% along its normal", "values": {"valence_offset_eV": 2.52, "conduction_offset_eV": 1.15, "work_of_separation_J_per_m2": 0.47, "shortest_distance_across_A": 2.97, "interface_dipole_eV": 3.42, "alignment": "a broken gap (type III), with the lower conduction edge in Rb₂Te and the higher valence edge in CaIn₂P₂"}, "standard_errors": {"valence_offset_eV": 0.2, "conduction_offset_eV": 0.2, "interface_dipole_eV": 0.2}, "definitions": {"valence_offset_eV": "The film's valence edge less the substrate's.", "conduction_offset_eV": "The film's conduction edge less the substrate's.", "work_of_separation_J_per_m2": "The energy to part the interface into two relaxed slabs, with the film still strained.", "shortest_distance_across_A": "The shortest distance between an atom of the substrate and one of the film.", "interface_dipole_eV": "How far joining raises the film's levels against the substrate's, from where a common vacuum level puts them.", "standard_errors": "Rough allowances for tied endings, a field in a slab, charge in r²SCAN's bands or a semimetal's gap on the k-mesh. They aren't statistical, and leave out the method's own error."}, "search": ["the learned potential PET-MAD, with D3's dispersion, relaxed 32 placings, and has a work of separation of 0.57 J/m² for this one", "Rb₂Te ends, before relaxing and in one cell of its face, in Rb, Te at 1.2 Å, Rb at 2.5 Å", "CaIn₂P₂ ends, before relaxing and in one cell of its face, in In, P at 1.2 Å, Ca at 3.0 Å"], "other_endings": [], "bonding": "shortest distance across 2.97 Å (In–Te, the film's atom first); contacts within 1.17 times their covalent radii and 0.7 Å of both atoms' shortest: In–Te 3.2 per nm² at 2.97–3.13 Å, P–Rb 0.8 per nm² at 3.28 Å, In–Rb 8.8 per nm² at 3.37–3.72 Å", "structure": {"cell_A": [[12.005, 0.0, 0.0], [-6.002, 10.396, 0.0], [0.0, 0.0, 56.0]], "symbols": "Rb Te Rb Rb Te Rb Rb Te Rb Rb Te Rb Rb Te Rb Rb Te Rb Rb Te Rb Rb Te Rb Rb Te Rb Rb Te Rb Rb Te Rb Rb Te Rb Rb Te Rb Rb Te Rb Rb Te Rb Rb Te Rb In P Ca P In In P Ca P In In P Ca P In In P Ca P In In P Ca P In In P Ca P In In P Ca P In In P Ca P In In P Ca P In In P Ca P In In P Ca P In In P Ca P In In P Ca P In In P Ca P In In P Ca P In In P Ca P In In P Ca P In In P Ca P In In P Ca P In In P Ca P In In P Ca P In In P Ca P In In P Ca P In In P Ca P In In P Ca P In In P Ca P In In P Ca P In", "substrate_atoms": 48, "positions_from_the_learned_potential_A": [[-0.0, 3.47, 6.9], [-0.0, 0.0, 8.08], [3.01, 1.74, 9.35], [0.0, 0.0, 11.78], [3.0, 1.73, 13.01], [0.0, 3.47, 14.23], [3.0, 1.73, 16.68], [-0.0, 3.47, 17.91], [0.0, 0.0, 19.13], [-0.24, 3.33, 21.39], [0.01, 0.04, 22.76], [3.09, 1.59, 21.96], [-3.0, 8.67, 6.9], [-3.0, 5.2, 8.08], [0.0, 6.94, 9.35], [-3.0, 5.2, 11.78], [-0.0, 6.93, 13.01], [-3.0, 8.66, 14.23], [-0.0, 6.93, 16.68], [-3.0, 8.66, 17.91], [-3.0, 5.2, 19.13], [-2.91, 8.72, 22.74], [-2.97, 5.19, 22.76], [-0.06, 7.07, 21.99], [6.0, 3.47, 6.9], [6.0, 0.0, 8.08], [9.01, 1.74, 9.35], [6.0, 0.0, 11.78], [9.0, 1.73, 13.01], [6.0, 3.47, 14.23], [9.0, 1.73, 16.68], [6.0, 3.47, 17.91], [6.0, 0.0, 19.13], [6.02, 3.57, 21.66], [6.31, 0.17, 22.76], [9.16, 1.82, 22.95], [3.0, 8.67, 6.9], [3.0, 5.2, 8.08], [6.01, 6.94, 9.35], [3.0, 5.2, 11.78], [6.0, 6.93, 13.01], [3.0, 8.66, 14.23], [6.0, 6.93, 16.68], [3.0, 8.66, 17.91], [3.0, 5.2, 19.13], [3.1, 8.62, 21.66], [2.5, 4.9, 22.71], [5.69, 6.75, 23.01], [5.43, 8.9, 49.1], [11.43, 0.81, 47.83], [3.42, 10.06, 46.1], [5.43, 8.9, 44.27], [11.43, 0.81, 43.08], [11.43, 0.81, 40.3], [5.43, 8.9, 39.11], [3.43, 10.05, 37.31], [11.43, 0.81, 35.5], [5.43, 8.9, 34.31], [5.43, 8.9, 31.53], [11.43, 0.81, 30.34], [3.4, 10.03, 28.54], [5.4, 8.92, 26.89], [11.55, 0.67, 25.57], [1.43, 1.97, 49.1], [1.42, 4.28, 47.83], [-0.58, 3.12, 46.1], [1.43, 1.97, 44.27], [1.43, 4.28, 43.08], [1.43, 4.28, 40.3], [1.43, 1.97, 39.11], [-0.58, 3.12, 37.31], [1.43, 4.28, 35.5], [1.43, 1.97, 34.31], [1.43, 1.97, 31.53], [1.43, 4.28, 30.34], [-0.58, 3.12, 28.52], [1.4, 2.05, 26.63], [1.61, 4.38, 25.53], [3.43, 5.43, 49.1], [3.42, 7.74, 47.83], [1.42, 6.59, 46.1], [3.43, 5.43, 44.27], [3.43, 7.74, 43.08], [3.43, 7.74, 40.3], [3.43, 5.43, 39.11], [1.42, 6.59, 37.31], [3.43, 7.74, 35.5], [3.43, 5.43, 34.31], [3.43, 5.43, 31.53], [3.43, 7.74, 30.34], [1.44, 6.58, 28.48], [3.51, 5.48, 26.78], [3.39, 7.84, 25.37], [-2.58, 8.9, 49.1], [3.42, 0.81, 47.83], [-4.58, 10.06, 46.1], [-2.58, 8.9, 44.27], [3.43, 0.81, 43.08], [3.43, 0.81, 40.3], [-2.58, 8.9, 39.11], [-4.58, 10.05, 37.31], [3.43, 0.81, 35.5], [-2.58, 8.9, 34.31], [-2.58, 8.9, 31.53], [3.43, 0.81, 30.34], [-4.55, 10.07, 28.52], [-2.55, 8.92, 26.92], [3.44, 0.75, 25.39], [5.43, 1.97, 49.1], [5.43, 4.28, 47.83], [3.42, 3.12, 46.1], [5.43, 1.97, 44.27], [5.43, 4.28, 43.08], [5.43, 4.28, 40.3], [5.43, 1.97, 39.11], [3.43, 3.12, 37.31], [5.43, 4.28, 35.5], [5.43, 1.97, 34.31], [5.43, 1.97, 31.53], [5.43, 4.28, 30.34], [3.42, 3.14, 28.48], [5.37, 1.97, 26.84], [5.49, 4.2, 25.37], [7.43, 5.43, 49.1], [7.43, 7.74, 47.83], [5.42, 6.59, 46.1], [7.43, 5.43, 44.27], [7.43, 7.74, 43.08], [7.43, 7.74, 40.3], [7.43, 5.43, 39.11], [5.43, 6.59, 37.31], [7.43, 7.74, 35.5], [7.43, 5.43, 34.31], [7.43, 5.43, 31.53], [7.43, 7.74, 30.34], [5.43, 6.59, 28.51], [7.43, 5.41, 26.89], [7.48, 7.78, 25.64], [1.43, 8.9, 49.1], [7.43, 0.81, 47.83], [-0.58, 10.06, 46.1], [1.43, 8.9, 44.27], [7.43, 0.81, 43.08], [7.43, 0.81, 40.3], [1.43, 8.9, 39.11], [-0.58, 10.05, 37.31], [7.43, 0.81, 35.5], [1.43, 8.9, 34.31], [1.43, 8.9, 31.53], [7.43, 0.81, 30.34], [-0.6, 10.04, 28.55], [1.4, 8.85, 26.85], [7.13, 0.64, 25.63], [9.43, 1.97, 49.1], [9.43, 4.28, 47.83], [7.43, 3.12, 46.1], [9.43, 1.97, 44.27], [9.43, 4.28, 43.08], [9.43, 4.28, 40.3], [9.43, 1.97, 39.11], [7.43, 3.12, 37.31], [9.43, 4.28, 35.5], [9.43, 1.97, 34.31], [9.43, 1.97, 31.53], [9.43, 4.28, 30.34], [7.39, 3.11, 28.54], [9.35, 1.92, 26.22], [9.36, 4.46, 25.57], [-0.58, 5.43, 49.1], [-0.58, 7.74, 47.83], [-2.58, 6.59, 46.1], [-0.58, 5.43, 44.27], [-0.58, 7.74, 43.08], [-0.58, 7.74, 40.3], [-0.58, 5.43, 39.11], [-2.58, 6.59, 37.31], [-0.58, 7.74, 35.5], [-0.58, 5.43, 34.31], [-0.58, 5.43, 31.53], [-0.58, 7.74, 30.34], [-2.55, 6.61, 28.52], [-0.52, 5.37, 26.63], [-0.63, 7.79, 25.4]], "relaxed_positions_A": [[-0.0, 3.47, 6.9], [-0.0, 0.0, 8.08], [3.01, 1.74, 9.35], [0.0, 0.0, 11.78], [3.0, 1.73, 13.01], [0.0, 3.47, 14.23], [3.0, 1.73, 16.68], [0.0, 3.47, 17.91], [0.0, 0.0, 19.13], [-0.2, 3.34, 21.48], [0.02, 0.02, 22.71], [3.1, 1.59, 21.99], [-3.0, 8.67, 6.9], [-3.0, 5.2, 8.08], [0.0, 6.94, 9.35], [-3.0, 5.2, 11.78], [0.0, 6.93, 13.01], [-3.0, 8.66, 14.23], [0.0, 6.93, 16.68], [-3.0, 8.66, 17.91], [-3.0, 5.2, 19.13], [-2.89, 8.72, 22.91], [-2.97, 5.19, 22.72], [-0.06, 7.07, 22.0], [6.0, 3.47, 6.9], [6.0, 0.0, 8.08], [9.01, 1.74, 9.35], [6.0, 0.0, 11.78], [9.0, 1.73, 13.01], [6.0, 3.47, 14.23], [9.0, 1.73, 16.68], [6.0, 3.47, 17.91], [6.0, 0.0, 19.13], [5.99, 3.58, 21.71], [6.29, 0.16, 22.69], [9.14, 1.81, 22.95], [3.0, 8.67, 6.9], [3.0, 5.2, 8.08], [6.01, 6.94, 9.35], [3.0, 5.2, 11.78], [6.0, 6.93, 13.01], [3.0, 8.66, 14.23], [6.0, 6.93, 16.68], [3.0, 8.66, 17.91], [3.0, 5.2, 19.13], [3.1, 8.59, 21.71], [2.58, 4.94, 22.64], [5.74, 6.78, 23.1], [5.43, 8.9, 49.1], [11.43, 0.82, 47.83], [3.43, 10.06, 46.09], [5.43, 8.9, 44.26], [11.43, 0.82, 43.07], [11.43, 0.82, 40.29], [5.43, 8.9, 39.1], [3.43, 10.06, 37.3], [11.43, 0.82, 35.5], [5.43, 8.9, 34.31], [5.43, 8.9, 31.53], [11.43, 0.82, 30.34], [3.41, 10.03, 28.56], [5.39, 8.91, 26.84], [11.55, 0.68, 25.57], [1.43, 1.97, 49.1], [1.43, 4.29, 47.83], [-0.58, 3.13, 46.09], [1.43, 1.97, 44.26], [1.43, 4.28, 43.07], [1.43, 4.28, 40.29], [1.43, 1.97, 39.1], [-0.57, 3.13, 37.3], [1.43, 4.28, 35.5], [1.43, 1.97, 34.31], [1.43, 1.97, 31.53], [1.43, 4.28, 30.34], [-0.56, 3.13, 28.55], [1.41, 2.04, 26.63], [1.59, 4.38, 25.57], [3.43, 5.44, 49.1], [3.43, 7.75, 47.83], [1.42, 6.6, 46.09], [3.43, 5.44, 44.26], [3.43, 7.75, 43.07], [3.43, 7.75, 40.29], [3.43, 5.44, 39.1], [1.43, 6.59, 37.3], [3.43, 7.75, 35.5], [3.43, 5.44, 34.31], [3.43, 5.44, 31.53], [3.43, 7.75, 30.34], [1.45, 6.59, 28.51], [3.51, 5.48, 26.74], [3.32, 7.84, 25.34], [-2.57, 8.9, 49.1], [3.43, 0.82, 47.83], [-4.58, 10.06, 46.09], [-2.57, 8.9, 44.26], [3.43, 0.82, 43.07], [3.43, 0.82, 40.29], [-2.58, 8.9, 39.1], [-4.58, 10.06, 37.3], [3.43, 0.82, 35.5], [-2.57, 8.9, 34.31], [-2.57, 8.9, 31.53], [3.43, 0.82, 30.34], [-4.55, 10.08, 28.54], [-2.54, 8.93, 26.85], [3.47, 0.81, 25.39], [5.43, 1.97, 49.1], [5.43, 4.29, 47.83], [3.43, 3.13, 46.09], [5.43, 1.97, 44.26], [5.43, 4.28, 43.07], [5.43, 4.28, 40.29], [5.43, 1.97, 39.1], [3.43, 3.13, 37.3], [5.43, 4.28, 35.5], [5.43, 1.97, 34.31], [5.43, 1.97, 31.53], [5.43, 4.28, 30.34], [3.43, 3.15, 28.51], [5.4, 1.96, 26.86], [5.45, 4.14, 25.34], [7.43, 5.44, 49.1], [7.43, 7.75, 47.83], [5.43, 6.6, 46.09], [7.43, 5.44, 44.26], [7.43, 7.75, 43.07], [7.43, 7.75, 40.29], [7.43, 5.44, 39.1], [5.43, 6.59, 37.3], [7.43, 7.75, 35.5], [7.43, 5.44, 34.31], [7.43, 5.44, 31.53], [7.43, 7.75, 30.34], [5.42, 6.59, 28.56], [7.41, 5.41, 26.84], [7.47, 7.78, 25.82], [1.43, 8.9, 49.1], [7.43, 0.82, 47.83], [-0.58, 10.06, 46.09], [1.43, 8.9, 44.26], [7.43, 0.82, 43.07], [7.43, 0.82, 40.29], [1.43, 8.9, 39.1], [-0.57, 10.06, 37.3], [7.43, 0.82, 35.5], [1.43, 8.9, 34.31], [1.43, 8.9, 31.53], [7.43, 0.82, 30.34], [-0.59, 10.05, 28.58], [1.4, 8.88, 26.87], [7.15, 0.66, 25.63], [9.43, 1.97, 49.1], [9.43, 4.29, 47.83], [7.43, 3.13, 46.09], [9.43, 1.97, 44.26], [9.43, 4.28, 43.07], [9.43, 4.28, 40.29], [9.43, 1.97, 39.1], [7.43, 3.13, 37.3], [9.43, 4.28, 35.5], [9.43, 1.97, 34.31], [9.43, 1.97, 31.53], [9.43, 4.28, 30.34], [7.4, 3.12, 28.56], [9.37, 1.94, 26.22], [9.37, 4.46, 25.57], [-0.57, 5.44, 49.1], [-0.58, 7.75, 47.83], [-2.58, 6.6, 46.09], [-0.57, 5.44, 44.26], [-0.57, 7.75, 43.07], [-0.57, 7.75, 40.29], [-0.57, 5.44, 39.1], [-2.58, 6.59, 37.3], [-0.57, 7.75, 35.5], [-0.57, 5.44, 34.31], [-0.57, 5.44, 31.53], [-0.57, 7.75, 30.34], [-2.54, 6.61, 28.54], [-0.53, 5.38, 26.64], [-0.56, 7.79, 25.4]], "largest_force_eV_per_A": 0.042}, "notes_on_the_results": {"warnings": ["The slab of CaIn₂P₂ carries a field, by which its levels are put 0.14 eV lower at the interface than in its middle. The values are less sure for that.", "Alone, the slab of CaIn₂P₂ has states deep in its gap, as a face that isn't fully reconstructed does. Its bare levels, the dipole and the work may therefore be far from a real surface's, and so may the line-up where the crystals hardly bond.", "In r²SCAN's narrower gaps the two crystals' bands overlap, so charge that passes between them may make the offsets too small.", "The joined cell has rearranged, moving an atom of Rb in Rb₂Te by 2.1 Å, and another search could end elsewhere."]}, "run_times": ["structure search with the learned potential PET-MAD and D3 (183 atoms): 231 s on 16 vCPUs (AMD EPYC).", "r²SCAN+rVV10 potentials and edges of a bulk crystal in our DFT code, 2 runs (3 to 10 atoms): 4 to 14 s each on 16 vCPUs (AMD EPYC, Intel Xeon).", "HSE06 band edges of a bulk crystal in our DFT code, 2 runs (3 to 10 atoms): 5 to 13 s each on 16 vCPUs (AMD EPYC, Intel Xeon).", "r²SCAN+rVV10 relaxation of a slab in our DFT code, 3 runs (48 to 183 atoms): 39 to 1,201 s each on 16 vCPUs (Intel Xeon).", "r²SCAN+rVV10 single point of a slab in our DFT code, 3 runs (48 to 183 atoms): 41 to 291 s each on 16 vCPUs (Intel Xeon)."]}